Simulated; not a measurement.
{"property": "local vibrational modes of a defect", "host": "bixbyite Sc₂O₃", "formula": "Sc2O3", "defect": "Al on a site of Sc", "symbol": "Al_Sc", "charge": "-1", "space_group_of_the_host": "Ia-3", "series": ["Local modes of an atom on a site of Sc in bixbyite Sc₂O₃", "Local modes of Al_Sc in bixbyite Sc₂O₃, by charge", "Local modes of Al_Sc(-1) across hosts"], "method": "Every value is calculated by DFT, and not measured, in the plane-wave PAW program VASP 6.6.1, and is in the meta-GGA r²SCAN unless it's under another method's name. The cell has 80 sites, on the lattice of r²SCAN in our DFT code, with one mean-value k-point, a cutoff of 500 eV and the PAW files Al, O_GW_new and Sc_sv_GW. Its charge has a uniform background, and its forces no correction for that. Each run began with a rough one in PBEsol, from neutral atoms, whose mismatch in charge can set off a BRMIX warning there. The form and spin that it starts from were the lowest at this charge in HSE06, in a search of many sites, shapes and spins in our DFT code, on an earlier build, in which this charge is stable for some Fermi levels. That leaves out states whose carrier spreads into the host's bands. Such a search misses a lower form in about 4% of cases. r²SCAN relaxed that start, and moved the light atom (Al#1) by ±0.02 Å along three axes. The other force constants began as the perfect supercell's in r²SCAN, with guessed springs for new bonds. Those that a local mode needs were then calculated, by further moves along it, until at least 95% of it lay along calculated moves. That analysis is by our own code. To compare methods, the screened hybrid HSE06 and the GGAs PBEsol and RPBE were each set to relax the defect in that cell, and to move one light atom there along its stiffest axis. All keep that one lattice. Each method's own would change its values. There is no dispersion term, spin–orbit coupling, temperature or zero-point expansion of the lattice.", "lab_check": "For modes of heavier atoms, r²SCAN passed a check against 45 measured lines in semiconductors, with none in an oxide. It found no mode for one. Its harmonic values of the rest were 2.0% off on average and 9% at worst, and its changes between defects in one host were 8% off, with the right sign in 269 of the 270 that were over 3%. HSE06 was about 2% off, and PBEsol and RPBE 3 to 4% too low. Over both H and heavier atoms, 45 isotope shifts were 4.6% off. Most of the measured lines were read in abstracts, reviews and tables, and no mode in a gap of the host's bands was among them.", "known_error": "In 95 defects in oxides, nitrides and other crystals with wide gaps, a cell of about twice this size changed local modes by 0.5% on average and 2.6% at most, but for one that relaxed otherwise. A 2×2×2 k-mesh changed those of about 120 defects by 0.2% on average and 3% at most. Harder PAW files at 950 eV changed 115 defects' modes by 0.5% on average and 7% at most. Moving every atom changed three defects' by at most 0.2%. A mode near a band's edge can count as local in one cell and not in another, and one can be missed if it's weakly localised, above all in a gap, or if it lies mostly on a displaced neighbour. Under 1,000 cm⁻¹ HSE06's values, which come from its forces, are now and then rough. ", "definitions": "A local mode here lies outside the perfect crystal's phonon bands (over 1% above their top, or in a gap and 2.5% clear of them), and has at least 30% of its kinetic energy on the light atoms and their neighbours. The defect's other atoms may have modes of their own, which are given apart, and only where they were calculated and lie over 2% above the bands. The point group is that of the atoms within about 3 Å of the defect, to 0.05 Å. Modes that it makes degenerate are given as one, at their mean, since the cell's shape and its k-points can split them, and can lower the point group too. Wavenumbers are harmonic unless they're called anharmonic, and are for each element's commonest isotope. Whether a mode shows in infrared absorption or Raman scattering isn't calculated. A light atom's force constants and own wavenumbers are with every other atom held, along its three principal axes, and aren't lines of a spectrum. Its quartiles are those of the wavenumbers among which its kinetic energy along that axis is shared once all atoms move. Inside the host's bands these are rough, since they rest mostly on the perfect crystal's force constants, and are no sharp lines. A small v is a vacancy.", "notes": ["In the search this charge was stable over less than 0.15 eV of Fermi levels in HSE06 and not stable in r²SCAN, so it may not occur in equilibrium."], "structure_in_r²SCAN": {"shape": "One Al lies on a 6-fold site of Sc, with 6 O at 1.91 to 1.99 Å.", "point_group": "C1, but within 0.15 Å of S6", "atoms_Å": {"Al#1": "0.000 0.000 0.000", "O#2": "1.238 0.771 -1.230", "O#3": "-1.238 -0.817 1.280", "O#4": "-1.284 1.241 -0.840", "O#5": "1.293 -1.246 0.825", "O#6": "0.822 1.300 1.243", "O#7": "-0.833 -1.299 -1.250"}, "largest_force_left_eV/Å": 0.003}, "electrons_in_r²SCAN": {"net_spin_μB": 1, "least_gap_within_one_spin_at_the_k_point_eV": 0.74, "energies_of_other_net_spins_above_it_unrelaxed_eV": {"3 μB": 4.74}}, "top_of_the_host's_phonon_bands_in_r²SCAN": "703 cm⁻¹, from the force constants of a perfect cell of 160 sites. Those lack the long-range field of the longest longitudinal optical waves, which may lie higher, or in a gap. Without that field a gap among the optical bands can also close, and a mode in it then isn't listed.", "local_modes": "In r²SCAN none was found about Al#1, whose motion is shared among the host's own modes, or only weakly localised.", "light_atoms_in_r²SCAN": [{"atom": "Al#1", "neighbours_Å": {"O#2": 1.908, "O#3": 1.959, "O#4": 1.974, "O#5": 1.976, "O#6": 1.977, "O#7": 1.986}, "principal_axes": [{"axis": "-0.53 -0.60 0.60", "force_constant_eV/Å²": 16.9, "own_wavenumber_cm⁻¹": 413, "quartiles_cm⁻¹": [340, 410, 460]}, {"axis": "-0.76 0.03 -0.65", "force_constant_eV/Å²": 13.8, "own_wavenumber_cm⁻¹": 373, "quartiles_cm⁻¹": [270, 330, 430]}, {"axis": "-0.37 0.80 0.47", "force_constant_eV/Å²": 11.3, "own_wavenumber_cm⁻¹": 338, "quartiles_cm⁻¹": [250, 280, 370]}]}], "own_wavenumber_of_Al#1_along_its_stiffest_axis": {"by_method_cm⁻¹": {"r²SCAN": 413, "HSE06": 412, "PBEsol": 392, "RPBE": 405}, "methods'_range_as_%_of_their_mean": 5.1}, "bonds_by_method_Å": {"mean from Al#1 to O#2, O#3, O#4, O#5 and O#6": {"r²SCAN": 1.959, "HSE06": 1.962, "PBEsol": 1.97, "RPBE": 1.964}}, "host_crystal": {"primitive_cell_Å": ["4.9169 4.9169 4.9169", "4.9169 -4.9169 -4.9169", "-4.9169 4.9169 -4.9169"], "supercell_matrices": {"80 sites": [[1, 0, 1], [0, 1, 1], [-1, -1, 0]]}}, "run_times": ["r²SCAN relaxation, force constants and local modes, in VASP, in the small cell (80 atoms): 2,213 s on 16 vCPUs (Intel Xeon).", "HSE06 relaxation and displacements, in VASP, in the small cell (80 atoms): 4,046 s on 32 vCPUs (Intel Xeon).", "PBEsol relaxation and displacements, in VASP, in the small cell (80 atoms): 1,236 s on 16 vCPUs (Intel Xeon).", "RPBE relaxation and displacements, in VASP, in the small cell (80 atoms): 1,208 s on 16 vCPUs (Intel Xeon).", "r²SCAN single point at another spin, in VASP, in the small cell (80 atoms): 377 s on 16 vCPUs (AMD EPYC)."]}